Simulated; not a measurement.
{"formula": "ZrTa6Sn6", "space_group": "P6/mmm", "property": "Bader charges", "method": {"name": "r²SCAN, with Bader's analysis of the density", "program": "our DFT code", "known_error": "In our tests on over 100 crystals, our DFT code's and VASP's mean charges of an element differed by 0.01 e in the median, and by about 0.3 e at most, in perchlorates, where our DFT code's match a calculation with all the electrons."}, "notes": ["Sites are numbered by element in the order of the structure's list, and are given only where an element's atoms differ by 0.05 e or more.", "A Bader charge is not an oxidation state: in a salt it's usually smaller, and in an alloy it also counts how the atoms share the space.", "Our own script averages the atoms' charges, and gives any maximum of the density on a bond between two like atoms of a non-metal or metalloid to those atoms.", "Electrons between the atoms, as in an electride, count as an atom's unless the density has a maximum there.", "The values leave out spin–orbit coupling."], "values": {"mean_charges_e": {"Zr": 1.41, "Ta": 0.45, "Sn": -0.68}, "charges_of_unlike_sites_e": {"Sn1": -0.96, "Sn2": -0.43, "Sn3": -0.65}, "mean_basin_volumes_Å3": {"Zr": 17.4, "Ta": 17.5, "Sn": 24.6}}, "structure": {"cell": {"a": 5.709, "c": 9.58}, "sites": [["Zr", "1a", 0, 0, 0], ["Ta", "6i", 0.5, 0, 0.2483], ["Sn", "2c", "1/3", "2/3", 0], ["Sn", "2d", "1/3", "2/3", 0.5], ["Sn", "2e", 0, 0, 0.3212]], "relaxed_in": "r²SCAN", "starting_structure": "a guess, made by putting other elements into another crystal's structure, and relaxing or resizing it with learned potentials"}, "ground_state": {"method": "r²SCAN", "program": "our DFT code", "energy_above_hull_meV_per_atom": 0, "magnetic_order": "none"}, "notes_on_the_results": {"notes": ["The remaining notes are on the crystal's structure and ground state.", "Spin–orbit coupling takes the ground state's density of states at the Fermi level from 0.39 to 0.30 per eV per atom."]}, "run_times": {"this_property": ["Our DFT code, r²SCAN single point with Bader charges (13 atoms, 486 k-points): 53 s on 4 vCPUs (AMD EPYC)."]}}